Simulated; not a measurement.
{"formula": "CsSi2P3", "space_group": "C2/c", "property": "Bader charges", "method": {"name": "r²SCAN, with Bader's analysis of the density", "program": "our DFT code", "known_error": "In our tests on over 100 crystals, our DFT code's and VASP's mean charges of an element differed by 0.01 e in the median, and by about 0.3 e at most, in perchlorates, where our DFT code's match a calculation with all the electrons."}, "notes": ["Sites are numbered by element in the order of the structure's list, and are given only where an element's atoms differ by 0.05 e or more.", "A Bader charge is not an oxidation state: in a salt it's usually smaller, and in an alloy it also counts how the atoms share the space.", "Our own script averages the atoms' charges, and gives any maximum of the density on a bond between two like atoms of a non-metal or metalloid to those atoms."], "values": {"mean_charges_e": {"Cs": 0.78, "Si": 2.04, "P": -1.62}, "charges_of_unlike_sites_e": {"Si1": 2.0, "Si2": 2.0, "Si3": 2.08, "Si4": 2.08, "Si5": 2.0}, "mean_basin_volumes_Å3": {"Cs": 35.8, "Si": 9.1, "P": 31.2}}, "structure": {"cell": {"a": 10.286, "b": 10.286, "c": 22.482, "beta": 96.57}, "sites": [["Cs", "8f", 0.0784, 0.1874, 0.0658], ["Cs", "8f", 0.1705, 0.4377, 0.4339], ["Si", "4e", 0, 0.0601, 0.25], ["Si", "4e", 0, 0.565, 0.25], ["Si", "8f", 0.029, 0.1874, 0.8659], ["Si", "8f", 0.2212, 0.4375, 0.6347], ["Si", "8f", 0.2476, 0.1874, 0.75], ["P", "8f", 0.0819, 0.3127, 0.5756], ["P", "8f", 0.1039, 0.4315, 0.1896], ["P", "8f", 0.1159, 0.056, 0.6881], ["P", "8f", 0.1341, 0.1936, 0.3105], ["P", "8f", 0.1469, 0.3189, 0.8119], ["P", "8f", 0.1692, 0.0623, 0.9244]], "relaxed_in": "r²SCAN", "starting_structure": "a guess, made by putting other elements into another crystal's structure, and relaxing or resizing it with learned potentials"}, "ground_state": {"method": "r²SCAN", "program": "our DFT code", "energy_above_hull_meV_per_atom": 0, "magnetic_order": "none"}, "notes_on_the_results": {"notes": ["The remaining notes are on the crystal's structure and ground state.", "At its size, the gap in r²SCAN is typically 20 to 40% too narrow, by our tests, and can be under half the real one."]}, "run_times": {"this_property": ["Our DFT code, r²SCAN single point with Bader charges (48 atoms, 36 k-points): 44 s on 16 vCPUs (Intel Xeon)."]}}